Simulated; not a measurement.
{"property": "how strain changes a point defect's energies", "host": "β-Si3N4", "formula": "Si3N4", "defect": "Cd on a site of Si", "symbol": "Cd_Si", "method": "Plane-wave PAW DFT, in a supercell of 168 sites with one k-point away from Γ, Gaussian smearing of 0.01 eV and no symmetry, at 0 K and without vibrations, dispersion or spin–orbit coupling. Each charge starts from its own lowest site, structure and spin, which a search of many sites, rebonded shapes and random moves had found in r²SCAN and HSE06, without strain. HSE06 relaxed the atoms to 0.005 eV/Å without strain, and to 0.01 at each strain of the series. DD-r²SCAN and r²SCAN each moved the atoms again, without strain. Each method has its own lattice and elastic constants, and its cutoff's middle is 510 eV in HSE06, 570 eV in DD-r²SCAN and 570 eV in r²SCAN. DD-r²SCAN is a dielectric-dependent global hybrid on r²SCAN, whose 24.8% of exact exchange is the inverse of r²SCAN's optical permittivity. Each relaxed cell was searched for lower electronic states, with an open shell's net spin held. A strained one starts from the unstrained structure and magnetic order, so another form may come lower under strain. Dipoles come from the stress less the perfect supercell's, averaged over the defect's own symmetry. Charged formation energies have Kumagai and Oba's correction, with r²SCAN's static permittivity and its slope in the strain. Their dipoles take the band edge's own slope, in place of the program's estimated offset.", "known_error": "Against measurements, and as a share of their mean size, HSE06 missed the volumes of 12 dopants in Si, Ge, GaAs and diamond by 20% on average, the pressure shifts of 16 levels in Si, Ge, GaAs and InP by 19%, and the traceless dipoles of 6 defects in Si and diamond by 26%, with every clear sign right. Most of those levels' shifts are largely the band's own. No other host was checked, and so no oxide or nitride.", "definitions": "Strain and stress are positive in tension. The conventional cell's a lies along x and its b in the plane of x and y, and tensors are listed as xx, yy, zz, yz, xz and xy. The elastic dipole is minus the formation energy's slope in the strain, with the atoms' chemical potentials fixed. The relaxation volume is that energy's slope in the pressure, where 1 Å³ is 6.24 meV/GPa. It's the crystal's change of volume at a fixed number of sites. An atom's listed neighbours are only its nearest, and may leave out bonds that are over about a tenth longer. A charged defect's values depend on where its electrons go, and have the Fermi level tied to the valence band's top unless they name the conduction band. Where a strain splits either edge, dipoles and slopes take its mean, while the series takes the highest valence state and the lowest conduction one. Under biaxial strain the crystal is a film on the named plane with a free face, and under uniaxial stress a bar along the named direction with free sides, both by linear elasticity. Slopes are for the printed orientation under each equivalent plane or direction. The series takes at each sign the one that lowers the energy most, as if the defect could turn. Each charge is oriented and turned by itself, so the difference of two charges' printed slopes needn't be a level's. The values hold only for the printed form and its copies under the host's symmetry. Any form on an unlike site or along an unlike bond wasn't strained, though it can lie close in energy and have slopes of the other sign.", "notes": ["At the charge 0: Another spin lay close in the search, so the spin is uncertain.", "By the search it can also take the charge +1, at which it wasn't strained.", "All the methods share a supercell and k-point that needn't have the host's symmetry. Where an unpaired electron has nearly equal orbitals to choose from, that can pick one or turn the dipole."], "host_crystal": {"space_group": "P6_3/m", "a_b_c_Å": {"HSE06": [7.598, 7.598, 2.903], "DD-r²SCAN": [7.566, 7.566, 2.892], "r²SCAN": [7.605, 7.605, 2.906]}, "volume_per_atom_Å3": {"HSE06": 10.36, "DD-r²SCAN": 10.24, "r²SCAN": 10.4}, "bulk_modulus_GPa": {"HSE06": 257, "DD-r²SCAN": 269, "r²SCAN": 254}, "elastic_constants_in_HSE06_GPa": {"C11": 439, "C12": 199, "C13": 116, "C33": 571, "C44": 109, "C66": 120}, "band_gap_eV": {"HSE06": 5.78, "DD-r²SCAN": 7.01, "r²SCAN": 4.99}, "gap_under_pressure_meV_per_GPa": {"HSE06": 13.8, "DD-r²SCAN": 14.1, "r²SCAN": 14.4}, "dipole_to_add_per_unit_charge_for_the_conduction_band_in_HSE06_eV": [-4.3, -4.3, 21.1, 0.0, 0.0, 0.0]}, "states": [{"charge": 0, "net_spin_μB": 2, "structure_in_HSE06": {"point_group_within_0.04_Å": "m", "in_words": "One Cd has 4 N at 2.03 to 2.13 Å, and lies on a site of Si, which in the perfect crystal has 4 neighbours at a mean 1.73 Å. The host's other largest moves are N by 0.36 Å, N by 0.36 Å and N by 0.33 Å. The largest moments, in μB, are 0.63 on N and 0.57 on N.", "nearest_atoms_Å": ["Cd 0.00 0.00 0.00", "N -0.11 1.01 -1.75", "N -0.11 1.01 1.75", "N 1.59 -1.36 -0.01", "N -1.62 -1.39 0.00"]}, "Bader_charges_and_volumes_in_HSE06": "Cd +1.13 e and 14.5 Å³; the perfect host's N -2.39 e and 15.7 Å³; the perfect host's Si +3.19 e and 3.2 Å³", "elastic_dipole_eV": {"HSE06": [18.9, 30.3, 26.1, 0.0, 0.0, -4.0], "DD-r²SCAN": [19.4, 32.0, 27.7, 0.0, 0.0, -4.4], "r²SCAN": [19.0, 29.3, 24.5, 0.0, 0.0, -2.6]}, "relaxation_volume_Å3": {"HSE06": 15.7, "DD-r²SCAN": 15.7, "r²SCAN": 15.3}, "slopes_of_the_formation_energy": {"meV_per_%_of_biaxial_strain": {"(0 0 1)": {"HSE06": -385, "DD-r²SCAN": -402, "r²SCAN": -385}}, "meV_per_%_of_strain_under_uniaxial_stress": {"[1 0 0]": {"HSE06": -30, "DD-r²SCAN": -26, "r²SCAN": -38}, "[1 1 0]": {"HSE06": -103, "DD-r²SCAN": -106, "r²SCAN": -116}, "[0 1 0]": {"HSE06": -200, "DD-r²SCAN": -215, "r²SCAN": -180}}}}, {"charge": -1, "net_spin_μB": 1, "structure_in_HSE06": {"point_group_within_0.04_Å": "m", "in_words": "One Cd has 4 N at 2.04 to 2.15 Å, and lies 0.16 Å from a site of Si, which in the perfect crystal has 4 neighbours at a mean 1.73 Å. The host's other largest moves are N by 0.40 Å and N by 0.39 Å. The largest moments, in μB, are 0.64 on N.", "nearest_atoms_Å": ["Cd 0.00 0.00 0.00", "N 0.08 1.01 1.77", "N 0.08 1.01 -1.77", "N -1.53 -1.38 0.00", "N 1.65 -1.38 0.00"]}, "Bader_charges_and_volumes_in_HSE06": "Cd +1.11 e and 14.5 Å³", "elastic_dipole_eV": {"HSE06": [19.2, 30.3, 25.7, 0.0, 0.0, -0.7], "DD-r²SCAN": [19.7, 31.5, 27.1, 0.0, 0.0, -0.9], "r²SCAN": [19.3, 30.2, 25.2, 0.0, 0.0, -1.1]}, "relaxation_volume_Å3": {"HSE06": 15.6, "DD-r²SCAN": 15.5, "r²SCAN": 15.7}, "relaxation_volume_with_the_Fermi_level_at_the_conduction_band_Å3": {"HSE06": 13.4, "DD-r²SCAN": 13.3, "r²SCAN": 13.4}, "slopes_of_the_formation_energy": {"meV_per_%_of_biaxial_strain": {"(0 0 1)": {"HSE06": -390, "DD-r²SCAN": -403, "r²SCAN": -394}}, "meV_per_%_of_strain_under_uniaxial_stress": {"[1 0 0]": {"HSE06": -33, "DD-r²SCAN": -32, "r²SCAN": -36}, "[1 1 0]": {"HSE06": -143, "DD-r²SCAN": -147, "r²SCAN": -140}, "[0 1 0]": {"HSE06": -161, "DD-r²SCAN": -169, "r²SCAN": -166}}}}, {"charge": -2, "net_spin_μB": 0, "structure_in_HSE06": {"point_group_within_0.1_Å": "m", "in_words": "One Cd has 4 N at 2.06 to 2.09 Å, and lies on a site of Si, which in the perfect crystal has 4 neighbours at a mean 1.73 Å. The host's other largest moves are N by 0.39 Å, N by 0.39 Å and N by 0.34 Å.", "nearest_atoms_Å": ["Cd 0.00 0.00 0.00", "N -0.90 -0.55 1.77", "N -0.90 -0.54 -1.78", "N 1.93 -0.77 0.00", "N 0.37 2.06 0.00"]}, "Bader_charges_and_volumes_in_HSE06": "Cd +1.11 e and 14.3 Å³", "elastic_dipole_eV": {"HSE06": [25.1, 23.1, 29.3, 0.0, 0.0, 4.3], "DD-r²SCAN": [25.9, 24.0, 30.6, 0.0, 0.0, 4.6], "r²SCAN": [25.0, 23.3, 29.2, 0.0, 0.0, 4.4]}, "relaxation_volume_Å3": {"HSE06": 16.1, "DD-r²SCAN": 15.9, "r²SCAN": 16.2}, "relaxation_volume_with_the_Fermi_level_at_the_conduction_band_Å3": {"HSE06": 11.6, "DD-r²SCAN": 11.4, "r²SCAN": 11.6}, "slopes_of_the_formation_energy": {"meV_per_%_of_biaxial_strain": {"(0 0 1)": {"HSE06": -362, "DD-r²SCAN": -376, "r²SCAN": -367}}, "meV_per_%_of_strain_under_uniaxial_stress": {"[1 0 0]": {"HSE06": -119, "DD-r²SCAN": -122, "r²SCAN": -119}, "[1 1 0]": {"HSE06": -150, "DD-r²SCAN": -158, "r²SCAN": -154}, "[0 1 0]": {"HSE06": -45, "DD-r²SCAN": -45, "r²SCAN": -46}}}}], "levels": [{"transition": "(0/-1)", "above_the_valence_band_eV": {"HSE06": 0.71, "DD-r²SCAN": 1.26, "r²SCAN": 0.36}, "growth_of_its_distance_from_the_valence_band_meV_per_GPa": {"HSE06": 0, "DD-r²SCAN": -1, "r²SCAN": 2}, "growth_of_its_distance_from_the_conduction_band_meV_per_GPa": {"HSE06": 14, "DD-r²SCAN": 15, "r²SCAN": 12}}, {"transition": "(-1/-2)", "above_the_valence_band_eV": {"HSE06": 1.45, "DD-r²SCAN": 2.06, "r²SCAN": 0.96}, "growth_of_its_distance_from_the_valence_band_meV_per_GPa": {"HSE06": 3, "DD-r²SCAN": 2, "r²SCAN": 3}, "growth_of_its_distance_from_the_conduction_band_meV_per_GPa": {"HSE06": 11, "DD-r²SCAN": 12, "r²SCAN": 11}}], "agreement_of_the_methods": "Each of the defect's volumes and slopes has 3 methods. Of the 19 that aren't close to zero, they agree on every sign, and their range is a median 4% of the largest size. They agree on the order of the charges' volumes.", "series_in_HSE06": {"hydrostatic_pressure": {"volume_change_%": [-1.5, 0.0, 1.5], "pressure_GPa": [3.96, 0.0, -3.74], "band_gap_eV": [5.837, 5.784, 5.731], "charge_0": {"change_in_formation_energy_meV": [377, 0, -375], "mean_distance_from_Cd_to_its_4_nearest_N_Å": [2.06, 2.071, 2.082]}, "charge_-1": {"change_in_formation_energy_meV": [377, 0, -374], "mean_distance_from_Cd_to_its_4_nearest_N_Å": [2.063, 2.073, 2.083]}, "charge_-2": {"change_in_formation_energy_meV": [387, 0, -384], "mean_distance_from_Cd_to_its_4_nearest_N_Å": [2.063, 2.073, 2.084]}, "(0/-1)_above_the_valence_band_eV": [0.709, 0.709, 0.71], "(-1/-2)_above_the_valence_band_eV": [1.462, 1.452, 1.442]}, "biaxial_strain_on_(0 0 1)": {"strain_%": [-2.0, -1.0, 0.0, 1.0, 2.0], "stress_GPa": [-12.24, -6.02, 0.0, 5.8, 11.34], "volume_change_per_unit_strain": 1.59, "band_gap_eV": [5.433, 5.61, 5.784, 5.918, 5.763], "rise_of_the_valence_top_beyond_its_mean_slope_meV": [2, 1, 0, 1, 4], "charge_0": {"change_in_formation_energy_meV": [725, 375, 0, -394, -803], "mean_distance_from_Cd_to_its_4_nearest_N_Å": [2.051, 2.061, 2.071, 2.081, 2.092]}, "charge_-1": {"change_in_formation_energy_meV": [743, 381, 0, -397, -811], "mean_distance_from_Cd_to_its_4_nearest_N_Å": [2.056, 2.064, 2.073, 2.082, 2.092]}, "charge_-2": {"change_in_formation_energy_meV": [696, 356, 0, -368, -751], "mean_distance_from_Cd_to_its_4_nearest_N_Å": [2.055, 2.064, 2.073, 2.083, 2.094]}, "(0/-1)_above_the_valence_band_eV": [0.727, 0.715, 0.709, 0.706, 0.701], "(-1/-2)_above_the_valence_band_eV": [1.404, 1.426, 1.452, 1.481, 1.511]}, "uniaxial_stress_along_[1 0 0]_unless_another_is_named": {"strain_%": [-1.0, 0.0, 1.0], "stress_GPa": [-3.38, 0.0, 3.43], "volume_change_per_unit_strain": 0.46, "band_gap_eV": [5.732, 5.784, 5.831], "charge_0": {"direction": ["[1 0 0]", null, "[0 1 0]"], "change_in_formation_energy_meV": [20, 0, -203], "mean_distance_from_Cd_to_its_4_nearest_N_Å": [2.071, 2.071, 2.077]}, "charge_-1": {"direction": ["[1 0 0]", null, "[0 1 0]"], "change_in_formation_energy_meV": [21, 0, -167], "mean_distance_from_Cd_to_its_4_nearest_N_Å": [2.074, 2.073, 2.077]}, "charge_-2": {"direction": ["[0 1 0]", null, "[1 1 0]"], "change_in_formation_energy_meV": [32, 0, -156], "mean_distance_from_Cd_to_its_4_nearest_N_Å": [2.073, 2.073, 2.078]}, "(0/-1)_above_the_valence_band_eV": [0.71, 0.709, 0.746], "(-1/-2)_above_the_valence_band_eV": [1.463, 1.452, 1.463]}}, "run_times": ["HSE06 relaxation and search for lower states of the perfect supercell, in the DFT code (168 atoms): 25 s on one H200.", "HSE06 relaxation and search for lower states, in the DFT code, 3 runs (168 atoms): 24 to 30 s each on one H100.", "HSE06 relaxations and searches for lower states under strain of the perfect supercell, in the DFT code, 4 runs (168 atoms): 36 to 72 s each on one H200.", "HSE06 relaxations and searches for lower states under strain, in the DFT code, 3 runs (168 atoms): 145 to 183 s each on one H100.", "HSE06 relaxations and searches for lower states under strain of the perfect supercell, in the DFT code (168 atoms): 38 s on one H100.", "DD-r²SCAN relaxation and search for lower states of the perfect supercell, in the DFT code (168 atoms): 33 s on one H100.", "DD-r²SCAN relaxation and search for lower states, in the DFT code, 3 runs (168 atoms): 36 to 51 s each on one H100.", "r²SCAN relaxation and search for lower states of the perfect supercell, in the DFT code (168 atoms): 95 s on 8 vCPUs (AMD EPYC).", "r²SCAN relaxation and search for lower states, in the DFT code, 3 runs (168 atoms): 157 to 377 s each on 8 vCPUs (AMD EPYC)."]}